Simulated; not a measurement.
{"subject": "Diffusion of H along the (11-21)[1-100] symmetric tilt boundary of Ti (hcp)", "series": ["Solutes and the host's own atoms diffusing along the (11-21)[1-100] symmetric tilt boundary of Ti (hcp), in which the moving element changes", "Diffusion of H along grain boundaries of Ti (hcp), in which the boundary changes", "Diffusion of H along the (11-21)[1-100] symmetric tilt boundary of metals, in which the host changes"], "method": "Plane-wave PAW r²SCAN, at a cutoff of 510 eV, with no spin–orbit coupling, zero-point energy, tunnelling or entropy. The periodic cell has 108 sites and one defect, 9.0 Å from its images. Its size is fixed, as are the atoms at its second boundary, 12.5 Å away. The perfect crystal's cell has 96 sites, and meshes that are about as dense. A learned potential proposed the defect's forms and the hops between them, some of several atoms at once, within about 4.5 Å of the boundary. An optimiser of ours then relaxed on r²SCAN's forces the forms that might be lowest, and the forms and saddles of the lowest routes, aiming at 0.03 eV/Å, on 6 k-points and with a Gaussian smearing of 0.25 eV. Those runs had no spin. Hops in which atoms pass from site to site in a ring round the cell were left out. Each relaxed hop was traced from end to end, in steps that move no atom by more than about 0.7 Å, so a short one may have no points but its ends and its top. No frequencies were calculated. Each energy is a single point on 33 k-points, with a search for lower electronic states, extrapolated from a smearing of 0.15 eV. There the program solves a few k-points and interpolates to the rest, and the search's trials take a coarser mesh. The other methods are such single points on r²SCAN's deciding structures, on 33 k-points, scaled to their own volume of Ti: PBEsol (480 eV, lengths × 0.9884) and RPBE (480 eV, lengths × 1.0113). Lengths, charges and moments are r²SCAN's. A route is a chain of hops that carries H on without end, at least partly along the named direction, and its migration barrier is its highest point over that defect's lowest form. Each activation energy counts from the lowest state in its own cell, so where the boundary binds the mover it can have a higher one than the crystal and still carry more. An activation energy adds the cost of forming that defect from the lowest state of H in the same cell, with the host's atoms taken from or given to the perfect crystal. H was made to travel only as an interstitial.", "known_errors": "In random cases without a gap, a second search, twice as hard and on another potential, changed the easiest direction's value by 0.03 eV on average (2% of the mean value), and by over 0.1 eV in 4 of 32, and the other direction's by 0.02 eV on average (1% of the mean value), and by over 0.1 eV in 3 of 32. In tests, mostly of metals' grain boundaries, a new search in a cell of about twice the area changed the easiest direction's value by 0.15 eV on average (8% of the mean value), and by over 0.1 eV in 7 of 12, and the other direction's by 0.13 eV on average (6% of the mean value), and by over 0.1 eV in 3 of 11. One ordered boundary or interface at 0 K isn't a real one, which is more disordered and has many routes.", "lab_check": "This sort missed its lab check, of activation energies in metals. Differences between guests in one metal were off by 0.41 eV, or 148% of their measured size. Differences between metals' self-diffusion were off by 0.50 eV, or 54% of their measured size. Most guests' measurements are of the triple product, which includes segregation, and were compared with the route's top over the guest in the perfect crystal. The median of three of our higher-energy boundaries stood for a polycrystal. Each was taken in its easiest direction, though a real polycrystal needs the harder ones too.", "clean_boundary": {"method": "r²SCAN", "crystal": "hcp", "disorientation_deg": 35.11, "energy_J_m2": 0.288, "excess_volume_A": -0.05, "work_of_separation_J_m2": 3.92, "roomiest_hole_radius_A": 2.02, "roomiest_hole_radius_in_the_bulk_A": 2.05, "repeat_in_coincidence_cells": 1, "found_by": "A search of 12,487 trials on interatomic potentials, ranked by the learned PET-MAD, varied the grains' slide, the boundary's number of atoms and its repeat, at the crystal's composition. r²SCAN relaxed the lowest candidates, and this is the lowest of those that ended soundly, or the simplest that ties with it."}, "in_the_perfect_crystal": [{"defect": "H on a site", "searched": {"PET-MAD": {"starts": 5, "forms": 1}, "r²SCAN": {"forms": 1}}, "forms": [{"form": "A", "H": {"neighbours_A": {"Ti": [1.94, 2.05, 2.05, 2.09, 2.09]}, "next_atom_beyond_those_A": 3.51, "Voronoi_volume_A3": 12.4, "from_the_nearest_Ti_site_A": 1.94}, "over_the_lowest_form_eV": {"r²SCAN": 0.0}}], "lowest_form_over_the_lowest_state_of_H_here_eV": {"r²SCAN": 2.06, "PBEsol": 1.94, "RPBE": 1.81}}, {"defect": "H as an interstitial", "searched": {"PET-MAD": {"starts": 23, "forms": 2, "paths": 18}, "r²SCAN": {"forms": 2, "paths": 1, "further_tops_looked_at": 2}}, "forms": [{"form": "A", "H": {"neighbours_A": {"Ti": [2.08, 2.08, 2.08, 2.09, 2.09, 2.09]}, "next_atom_beyond_those_A": 3.6, "Voronoi_volume_A3": 9.1}, "over_the_lowest_form_eV": {"r²SCAN": 0.0}}, {"form": "B", "H": {"neighbours_A": {"Ti": [1.83, 1.83, 1.83, 1.9]}, "next_atom_beyond_those_A": 2.85, "Voronoi_volume_A3": 9.7}, "over_the_lowest_form_eV": {"r²SCAN": 0.08}}], "lowest_form_over_the_lowest_state_of_H_here_eV": {"r²SCAN": 0.0, "PBEsol": 0.0, "RPBE": 0.0}, "main_hops": [{"hop": 1, "between_forms": ["A", "B"], "atoms_that_move_A": [["H", 1.83]], "H_at_the_top": {"neighbours_A": {"Ti": [1.77, 1.78, 1.79]}, "next_atom_beyond_those_A": 2.58, "Voronoi_volume_A3": 9.9}, "top_over_its_two_ends_eV": {"r²SCAN": [0.55, 0.47]}, "top_over_the_lowest_form_eV": {"r²SCAN": 0.55}}], "lowest_route_in_any_direction": {"hops_in_a_repeat": 2, "repeat_A": 2.93, "highest_hop": 1, "migration_barrier_eV": {"r²SCAN": 0.55, "PBEsol": 0.54, "RPBE": 0.47}}}], "at_the_boundary": [{"defect": "H on a site", "searched": {"PET-OMAD": {"starts": 23, "forms": 10}, "r²SCAN": {"forms": 3}}, "forms": [{"form": "A", "H": {"height_A": 2.81, "neighbours_A": {"Ti": [1.89, 1.95, 1.97, 2.06]}, "next_atom_beyond_those_A": 2.93, "Voronoi_volume_A3": 11.7, "from_the_nearest_Ti_site_A": 1.25, "moment_muB": 0.0}, "host_atoms_well_off_their_sites": 1, "over_the_lowest_form_eV": {"r²SCAN": 0.0}}, {"form": "B", "H": {"height_A": 2.63, "neighbours_A": {"Ti": [1.89, 1.94, 2.05, 2.12]}, "next_atom_beyond_those_A": 2.68, "Voronoi_volume_A3": 11.7, "from_the_nearest_Ti_site_A": 1.35, "moment_muB": -0.01}, "host_atoms_well_off_their_sites": 1, "over_the_lowest_form_eV": {"r²SCAN": 0.07}}], "lowest_form_over_the_lowest_state_of_H_here_eV": {"r²SCAN": 1.44, "PBEsol": 1.16, "RPBE": 0.76}}, {"defect": "H as an interstitial", "searched": {"PET-OMAD": {"starts": 79, "forms": 45, "paths": 1030}, "r²SCAN": {"forms": 10, "paths": 7, "further_tops_looked_at": 40}}, "forms": [{"form": "A", "H": {"height_A": 2.42, "neighbours_A": {"Ti": [1.97, 1.99, 2.01, 2.08, 2.11]}, "next_atom_beyond_those_A": 3.05, "Voronoi_volume_A3": 10.1}, "over_the_lowest_form_eV": {"r²SCAN": 0.0}}, {"form": "B", "H": {"height_A": 0.7, "neighbours_A": {"Ti": [1.97, 1.97, 1.98, 2.04, 2.1]}, "next_atom_beyond_those_A": 2.72, "Voronoi_volume_A3": 9.6}, "over_the_lowest_form_eV": {"r²SCAN": 0.01}}, {"form": "C", "H": {"height_A": 1.99, "neighbours_A": {"Ti": [1.95, 1.95, 2.05, 2.11, 2.16, 2.31]}, "next_atom_beyond_those_A": 3.44, "Voronoi_volume_A3": 9.1}, "over_the_lowest_form_eV": {"r²SCAN": 0.02}}, {"form": "D", "H": {"height_A": 1.29, "neighbours_A": {"Ti": [1.93, 1.95, 1.98, 2.04, 2.1]}, "next_atom_beyond_those_A": 2.85, "Voronoi_volume_A3": 9.6}, "over_the_lowest_form_eV": {"r²SCAN": 0.02}}, {"form": "E", "H": {"height_A": 1.7, "neighbours_A": {"Ti": [1.97, 1.99, 2.01, 2.08, 2.09]}, "next_atom_beyond_those_A": 3.15, "Voronoi_volume_A3": 10.1}, "over_the_lowest_form_eV": {"r²SCAN": 0.03}}, {"form": "F", "H": {"height_A": 1.47, "neighbours_A": {"Ti": [1.83, 1.85, 1.85, 1.85]}, "next_atom_beyond_those_A": 2.87, "Voronoi_volume_A3": 9.4}, "over_the_lowest_form_eV": {"r²SCAN": 0.09}}, {"form": "G", "H": {"height_A": 0.54, "neighbours_A": {"Ti": [1.85, 1.88, 1.89, 1.9]}, "next_atom_beyond_those_A": 2.85, "Voronoi_volume_A3": 9.9}, "over_the_lowest_form_eV": {"r²SCAN": 0.27}}], "lowest_form_over_the_lowest_state_of_H_here_eV": {"r²SCAN": 0.0, "PBEsol": 0.0, "RPBE": 0.0}, "main_hops": [{"hop": 1, "between_forms": ["F", "D"], "atoms_that_move_A": [["H", 1.88]], "H_at_the_top": {"height_A": 1.82, "neighbours_A": {"Ti": [1.85, 1.86, 1.96, 2.09]}, "next_atom_beyond_those_A": 2.45, "Voronoi_volume_A3": 9.6}, "top_over_its_two_ends_eV": {"r²SCAN": [0.15, 0.22]}, "top_over_the_lowest_form_eV": {"r²SCAN": 0.24}}, {"hop": 2, "between_forms": ["E", "F"], "atoms_that_move_A": [["H", 2.46]], "H_at_the_top": {"height_A": 2.48, "neighbours_A": {"Ti": [1.89, 1.89, 1.94, 1.96]}, "next_atom_beyond_those_A": 2.76, "Voronoi_volume_A3": 10.2}, "top_over_its_two_ends_eV": {"r²SCAN": [0.23, 0.17]}, "top_over_the_lowest_form_eV": {"r²SCAN": 0.26}}, {"hop": 3, "between_forms": ["D", "B"], "atoms_that_move_A": [["H", 2.85]], "H_at_the_top": {"height_A": 1.33, "neighbours_A": {"Ti": [1.91, 1.93, 1.95, 1.97]}, "next_atom_beyond_those_A": 2.78, "Voronoi_volume_A3": 10.2}, "top_over_its_two_ends_eV": {"r²SCAN": [0.24, 0.25]}, "top_over_the_lowest_form_eV": {"r²SCAN": 0.26}}, {"hop": 4, "between_forms": ["E", "G"], "atoms_that_move_A": [["H", 1.33]], "H_at_the_top": {"height_A": 1.02, "neighbours_A": {"Ti": [1.86, 1.88, 2.02, 2.25, 2.25]}, "next_atom_beyond_those_A": 2.82, "Voronoi_volume_A3": 10.1}, "top_over_its_two_ends_eV": {"r²SCAN": [0.26, 0.02]}, "top_over_the_lowest_form_eV": {"r²SCAN": 0.29}}, {"hop": 5, "between_forms": ["C", "D"], "atoms_that_move_A": [["H", 1.94]], "H_at_the_top": {"height_A": 1.59, "neighbours_A": {"Ti": [1.88, 1.89, 2.07, 2.21, 2.24]}, "next_atom_beyond_those_A": 2.67, "Voronoi_volume_A3": 9.9}, "top_over_its_two_ends_eV": {"r²SCAN": [0.29, 0.28]}, "top_over_the_lowest_form_eV": {"r²SCAN": 0.31}}, {"hop": 6, "between_forms": ["C", "E"], "atoms_that_move_A": [["H", 2.2]], "H_at_the_top": {"height_A": 1.66, "neighbours_A": {"Ti": [1.88, 1.9, 2.05, 2.21, 2.28]}, "next_atom_beyond_those_A": 2.82, "Voronoi_volume_A3": 10.1}, "top_over_its_two_ends_eV": {"r²SCAN": [0.29, 0.28]}, "top_over_the_lowest_form_eV": {"r²SCAN": 0.31}}, {"hop": 7, "between_forms": ["G", "B"], "atoms_that_move_A": [["H", 1.43]], "H_at_the_top": {"height_A": 0.85, "neighbours_A": {"Ti": [1.85, 1.85, 2.04, 2.17, 2.37]}, "next_atom_beyond_those_A": 2.74, "Voronoi_volume_A3": 10.0}, "top_over_its_two_ends_eV": {"r²SCAN": [0.05, 0.31]}, "top_over_the_lowest_form_eV": {"r²SCAN": 0.32}}], "lowest_route_along_[1-100]": {"hops_in_a_repeat": 4, "repeat_A": {"[1-100]": 5.08, "[11-2-6]": 0.0}, "highest_hop": 6, "migration_barrier_eV": {"r²SCAN": 0.31, "PBEsol": 0.3, "RPBE": 0.31}}, "lowest_route_along_[11-2-6]": {"hops_in_a_repeat": 5, "repeat_A": {"[1-100]": 2.54, "[11-2-6]": 4.87}, "highest_hop": 7, "migration_barrier_eV": {"r²SCAN": 0.32, "PBEsol": 0.32, "RPBE": 0.31}}}], "result": {"in the perfect crystal": {"carried_in_r²SCAN_by": "H as an interstitial", "activation_energy_eV": {"r²SCAN": 0.55, "PBEsol": 0.54, "RPBE": 0.47}}, "along [1-100]": {"carried_in_r²SCAN_by": "H as an interstitial", "activation_energy_eV": {"r²SCAN": 0.31, "PBEsol": 0.3, "RPBE": 0.31}}, "along [11-2-6]": {"carried_in_r²SCAN_by": "H as an interstitial", "activation_energy_eV": {"r²SCAN": 0.32, "PBEsol": 0.32, "RPBE": 0.31}}, "segregation_energy_eV_negative_if_bound": {"r²SCAN": 0.0, "PBEsol": 0.17, "RPBE": 0.42}, "easiest_top_over_the_lowest_state_in_the_perfect_crystal_eV": {"r²SCAN": 0.32, "PBEsol": 0.47, "RPBE": 0.73}, "easiest_direction_less_the_perfect_crystal_eV": {"r²SCAN": -0.24, "PBEsol": -0.23, "RPBE": -0.15}, "agreement": "The methods agree on the sign. In r²SCAN, PBEsol and RPBE the activation energy is lower along the boundary. They span 0.09 eV, or 38% of the largest.", "with_the_segregation_energy_counted": {"about": "That difference plus the segregation energy is the change in the activation energy of the flux of H, while it's dilute and in equilibrium with the perfect crystal. A strongly bound one soon fills its sites, and then gains less.", "easiest_direction_less_the_perfect_crystal_eV": {"r²SCAN": -0.23, "PBEsol": -0.07, "RPBE": 0.27}, "agreement": "The methods disagree on the sign. In r²SCAN and PBEsol that flux has a lower activation energy along the boundary. In RPBE that flux has a higher activation energy along the boundary. They span 0.50 eV, or 185% of the largest."}, "log10_rates": {"about": "The common logarithm of (kT/h) exp(−E/kT), per second, with that activation energy as E. The prefactor is assumed, and entropies and correlation are left out, so it may be off by a few powers of ten.", "at_100_C": {"easiest direction": {"r²SCAN": 8.7, "PBEsol": 8.8, "RPBE": 8.7, "spread": 0.1}, "perfect crystal": {"r²SCAN": 5.5, "PBEsol": 5.6, "RPBE": 6.5, "spread": 1.0}}, "at_400_C": {"easiest direction": {"r²SCAN": 10.8, "PBEsol": 10.9, "RPBE": 10.8, "spread": 0.1}, "perfect crystal": {"r²SCAN": 9.0, "PBEsol": 9.1, "RPBE": 9.6, "spread": 0.6}}}}, "structures": {"of": "H as an interstitial, at the boundary, relaxed in r²SCAN", "cell_A": [[7.6272, 4.865, 0.0], [-7.6272, 4.865, 0.0], [0.0, 0.0, 25.0954]], "boundary_at_z_A": 12.55, "symbols": "Ti Ti Ti Ti Ti Ti Ti Ti Ti Ti Ti Ti Ti Ti Ti Ti Ti Ti Ti Ti Ti Ti Ti Ti Ti Ti Ti Ti Ti Ti Ti Ti Ti Ti Ti Ti Ti Ti Ti Ti Ti Ti Ti Ti Ti Ti Ti Ti Ti Ti Ti Ti Ti Ti Ti Ti Ti Ti Ti Ti Ti Ti Ti Ti Ti Ti Ti Ti Ti Ti Ti Ti Ti Ti Ti Ti Ti Ti Ti Ti Ti Ti Ti Ti Ti Ti Ti Ti Ti Ti Ti Ti Ti Ti Ti Ti Ti Ti Ti Ti Ti Ti Ti Ti Ti Ti Ti Ti H", "lowest_form_A": [[-0.02, 5.19, 0.19], [1.24, 7.77, 0.94], [2.88, 5.69, 1.79], [1.61, 8.12, 23.3], [2.52, 5.34, 24.16], [3.79, 7.63, 24.91], [2.52, 0.33, 0.19], [3.79, 2.9, 0.94], [5.42, 0.82, 1.79], [4.15, 3.25, 23.3], [5.06, 0.47, 24.16], [6.34, 2.76, 24.91], [5.07, 5.19, 0.19], [6.33, 7.77, 0.94], [7.97, 5.69, 1.79], [6.7, 8.12, 23.3], [7.6, 5.34, 24.16], [8.88, 7.63, 24.91], [3.39, 8.71, 2.45], [0.04, 6.55, 3.19], [1.12, 9.09, 4.05], [2.56, 6.75, 4.33], [3.64, 9.29, 5.16], [0.28, 7.08, 5.91], [-1.83, 5.34, 6.65], [2.43, 8.03, 7.39], [0.99, 5.68, 8.28], [-0.13, 8.19, 8.46], [-1.55, 5.84, 9.36], [2.73, 8.52, 10.09], [0.55, 6.89, 10.8], [-0.32, 9.6, 11.6], [-1.58, 7.25, 12.49], [2.23, 9.68, 12.62], [0.95, 7.15, 13.51], [-0.7, 9.32, 14.3], [-1.09, 6.07, 15.01], [2.26, 8.26, 15.73], [1.13, 5.76, 16.64], [-0.27, 8.12, 16.82], [-1.38, 5.59, 17.71], [1.99, 7.77, 18.45], [4.1, 9.52, 19.19], [-0.17, 6.87, 19.93], [1.3, 9.19, 20.76], [2.39, 6.65, 21.05], [3.86, 8.98, 21.91], [-0.42, 6.27, 22.64], [5.94, 3.84, 2.45], [2.58, 1.69, 3.19], [3.66, 4.22, 4.05], [5.11, 1.89, 4.33], [6.19, 4.43, 5.15], [2.82, 2.22, 5.91], [0.7, 0.48, 6.64], [4.98, 3.17, 7.36], [3.54, 0.83, 8.27], [2.4, 3.32, 8.46], [0.99, 0.96, 9.36], [5.27, 3.62, 10.09], [3.09, 1.97, 10.81], [2.22, 4.75, 11.59], [0.96, 2.39, 12.49], [4.78, 4.82, 12.65], [3.49, 2.29, 13.52], [1.83, 4.46, 14.3], [1.46, 1.21, 15.02], [4.81, 3.4, 15.73], [3.68, 0.9, 16.64], [2.27, 3.26, 16.82], [1.16, 0.73, 17.71], [4.53, 2.9, 18.45], [6.64, 4.66, 19.19], [2.37, 2.0, 19.93], [3.84, 4.32, 20.76], [4.93, 1.79, 21.05], [6.4, 4.11, 21.91], [2.13, 1.4, 22.64], [8.48, 8.7, 2.45], [5.12, 6.55, 3.19], [6.2, 9.09, 4.06], [7.65, 6.75, 4.33], [8.73, 9.29, 5.16], [5.36, 7.08, 5.91], [3.24, 5.33, 6.65], [7.5, 8.03, 7.39], [6.08, 5.68, 8.28], [4.95, 8.2, 8.47], [3.53, 5.87, 9.34], [7.78, 8.49, 10.09], [5.64, 6.87, 10.81], [4.77, 9.59, 11.6], [3.5, 7.24, 12.49], [7.32, 9.68, 12.61], [6.04, 7.16, 13.51], [4.37, 9.32, 14.31], [4.0, 6.08, 15.03], [7.35, 8.26, 15.74], [6.22, 5.76, 16.64], [4.82, 8.12, 16.83], [3.7, 5.59, 17.72], [7.07, 7.77, 18.45], [9.18, 9.52, 19.19], [4.92, 6.87, 19.93], [6.39, 9.19, 20.76], [7.47, 6.65, 21.05], [8.95, 8.98, 21.91], [4.67, 6.27, 22.64], [3.33, 3.92, 10.12]], "top_of_the_easiest_route_A": [[-0.02, 5.19, 0.19], [1.24, 7.77, 0.94], [2.88, 5.69, 1.79], [1.61, 8.12, 23.3], [2.52, 5.34, 24.16], [3.79, 7.63, 24.91], [2.52, 0.33, 0.19], [3.79, 2.9, 0.94], [5.42, 0.82, 1.79], [4.15, 3.25, 23.3], [5.06, 0.47, 24.16], [6.34, 2.76, 24.91], [5.07, 5.19, 0.19], [6.33, 7.77, 0.94], [7.97, 5.69, 1.79], [6.7, 8.12, 23.3], [7.6, 5.34, 24.16], [8.88, 7.63, 24.91], [3.37, 8.73, 2.45], [0.01, 6.58, 3.2], [1.12, 9.11, 4.08], [2.54, 6.75, 4.31], [3.65, 9.26, 5.15], [0.3, 7.06, 5.92], [-1.89, 5.39, 6.6], [2.38, 8.1, 7.39], [1.03, 5.73, 8.31], [-0.17, 8.21, 8.41], [-1.52, 5.76, 9.25], [2.74, 8.51, 10.1], [0.47, 6.96, 10.8], [-0.34, 9.65, 11.62], [-1.6, 7.34, 12.65], [2.23, 9.75, 12.6], [0.95, 7.22, 13.51], [-0.71, 9.41, 14.32], [-1.07, 6.09, 15.05], [2.28, 8.29, 15.74], [1.12, 5.79, 16.67], [-0.26, 8.17, 16.82], [-1.4, 5.64, 17.72], [1.97, 7.82, 18.45], [4.11, 9.53, 19.19], [-0.16, 6.87, 19.94], [1.29, 9.2, 20.78], [2.39, 6.68, 21.04], [3.84, 9.0, 21.9], [-0.43, 6.29, 22.64], [5.91, 3.86, 2.46], [2.55, 1.72, 3.19], [3.66, 4.24, 4.08], [5.08, 1.89, 4.3], [6.2, 4.4, 5.16], [2.84, 2.2, 5.91], [0.67, 0.55, 6.65], [4.92, 3.22, 7.4], [3.54, 0.86, 8.29], [2.37, 3.34, 8.42], [1.0, 0.96, 9.37], [5.31, 3.61, 10.12], [3.04, 2.12, 10.8], [2.18, 4.81, 11.6], [0.94, 2.43, 12.52], [4.75, 4.88, 12.61], [3.47, 2.35, 13.53], [1.82, 4.52, 14.31], [1.46, 1.24, 15.02], [4.82, 3.43, 15.73], [3.66, 0.93, 16.66], [2.28, 3.3, 16.82], [1.14, 0.78, 17.71], [4.51, 2.95, 18.45], [6.65, 4.67, 19.19], [2.38, 2.0, 19.94], [3.83, 4.34, 20.78], [4.93, 1.81, 21.03], [6.39, 4.14, 21.91], [2.11, 1.42, 22.64], [8.46, 8.73, 2.45], [5.1, 6.58, 3.2], [6.21, 9.1, 4.07], [7.62, 6.75, 4.31], [8.74, 9.26, 5.16], [5.38, 7.06, 5.91], [3.22, 5.4, 6.65], [7.45, 8.11, 7.41], [6.09, 5.72, 8.31], [4.89, 8.19, 8.41], [3.55, 5.82, 9.38], [7.84, 8.51, 10.1], [5.62, 6.96, 10.8], [4.77, 9.71, 11.58], [3.5, 7.31, 12.49], [7.31, 9.71, 12.64], [6.02, 7.22, 13.52], [4.37, 9.39, 14.3], [4.0, 6.11, 15.02], [7.36, 8.28, 15.74], [6.2, 5.79, 16.66], [4.82, 8.17, 16.81], [3.68, 5.65, 17.71], [7.05, 7.82, 18.45], [9.19, 9.53, 19.19], [4.92, 6.87, 19.94], [6.37, 9.2, 20.78], [7.48, 6.68, 21.03], [8.93, 9.0, 21.91], [4.66, 6.29, 22.64], [5.84, 1.78, 10.89]]}, "run_times": ["search for forms and paths on the learned potential PET-OMAD, 10 runs (108 to 109 atoms): 2 to 587 s each on 8 vCPUs (AMD EPYC, Intel Xeon).", "search for forms and paths on the learned potential PET-OMAD (109 atoms): 2,431 s on 16 vCPUs (AMD EPYC).", "force constants on the learned potential PET-OMAD, from which DFT's optimiser starts, 9 runs (108 to 109 atoms): 25 to 57 s each on 8 vCPUs (AMD EPYC, Intel Xeon).", "r²SCAN relaxations of forms, paths and saddles in the DFT code, 15 runs (108 to 109 atoms): 20 to 229 s each on one H100.", "r²SCAN single point, with a search for lower electronic states, in the DFT code, 17 runs (108 to 109 atoms): 42 to 167 s each on one H100.", "PBEsol stresses of the perfect crystal, for its lattice, in the DFT code (2 atoms): 13 s on 16 vCPUs (AMD EPYC).", "PBEsol single point, with a search for lower electronic states, in the DFT code, 8 runs (108 to 109 atoms): 21 to 29 s each on one H100.", "RPBE stresses of the perfect crystal, for its lattice, in the DFT code (2 atoms): 15 s on 16 vCPUs (AMD EPYC).", "RPBE single point, with a search for lower electronic states, in the DFT code, 8 runs (108 to 109 atoms): 24 to 28 s each on one H100.", "search for forms and paths on the learned potential PET-MAD, 6 runs (96 to 97 atoms): 1 to 309 s each on 8 vCPUs (AMD EPYC).", "r²SCAN relaxations of forms, paths and saddles in the DFT code, 5 runs (96 to 97 atoms): 101 to 1,259 s each on 8 vCPUs (AMD EPYC 9755).", "r²SCAN single point, with a search for lower electronic states, in the DFT code, 5 runs (96 to 97 atoms): 1,541 to 2,664 s each on 8 vCPUs (AMD EPYC 9755).", "PBEsol single point, with a search for lower electronic states, in the DFT code, 4 runs (96 to 97 atoms): 611 to 807 s each on 8 vCPUs (AMD EPYC 9755).", "RPBE single point, with a search for lower electronic states, in the DFT code, 4 runs (96 to 97 atoms): 750 to 1,054 s each on 8 vCPUs (AMD EPYC 9755, Intel Xeon 6975P-C)."]}